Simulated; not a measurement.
{"series": "Solutes and the host's own atoms diffusing along the Σ7 (321)[-111] symmetric tilt boundary of Ir (fcc)", "what_changes": "the moving element", "about": "These values are gathered from the members' own records, and the series may have further members that aren't given here. A pair of members is compared in the methods that have both. The methods disagree on it if two put it in opposite orders, each by more than any stated margin, and it's otherwise too close to tell if one is within that margin. Signs are counted likewise. A percentage is null where the mean size is within the margin. Agreement between methods doesn't show that they're right.", "quantities": [{"quantity": "activation energy in the easiest direction, in eV", "methods_and_checks": [{"for": ["H", "B", "C", "N", "O", "F", "Mg", "Al", "Si", "P", "S", "Cl", "Ti", "Cu", "Zn", "Mo", "Ru", "Sn", "Ta", "W", "Ir's own atoms", "Th"], "about": "r²SCAN forms and saddles in the DFT code, from a learned potential's search, with the other methods as single points on those structures, scaled to their own lattices. They're at 0 K, with one defect in a small periodic cell. Each activation energy counts from the lowest state in its own cell, so a boundary that binds the mover can have a higher one than the crystal and still carry more. H, B, C, N and O were made to travel only as interstitials. This sort missed its lab check, of activation energies in metals. Differences between guests in one metal were off by 0.41 eV, or 148% of their measured size. Differences between metals' self-diffusion were off by 0.50 eV, or 54% of their measured size. Most guests' measurements are of the triple product, which includes segregation, and were compared with the route's top over the guest in the perfect crystal. The median of three of our higher-energy boundaries stood for a polycrystal. Each was taken in its easiest direction, though a real polycrystal needs the harder ones too."}, {"for": ["Mn", "Co"], "about": "r²SCAN forms and saddles in the DFT code, from a learned potential's search, with the other methods as single points on those structures, scaled to their own lattices. They're at 0 K, with one defect in a small periodic cell. Each activation energy counts from the lowest state in its own cell, so a boundary that binds the mover can have a higher one than the crystal and still carry more. H, B, C, N and O were made to travel only as interstitials. This sort missed its lab check, of activation energies in metals. Differences between guests in one metal were off by 0.41 eV, or 148% of their measured size. Differences between metals' self-diffusion were off by 0.50 eV, or 54% of their measured size. Most guests' measurements are of the triple product, which includes segregation, and were compared with the route's top over the guest in the perfect crystal. The median of three of our higher-energy boundaries stood for a polycrystal. Each was taken in its easiest direction, though a real polycrystal needs the harder ones too."}], "members": [{"member": "H", "r²SCAN": 0.21, "PBEsol": 0.25, "RPBE": 0.21}, {"member": "B", "r²SCAN": 0.92, "PBEsol": 1.14, "RPBE": 0.87}, {"member": "C", "r²SCAN": 0.69, "PBEsol": 0.67, "RPBE": 0.65}, {"member": "N", "r²SCAN": 1.05, "PBEsol": 0.9, "RPBE": 0.9}, {"member": "O", "r²SCAN": 1.2, "PBEsol": 0.99, "RPBE": 1.14}, {"member": "F", "r²SCAN": 1.87, "PBEsol": 1.76, "RPBE": 1.8}, {"member": "Mg", "r²SCAN": 2.73, "PBEsol": 2.79, "RPBE": 2.47}, {"member": "Al", "r²SCAN": 2.61, "PBEsol": 2.69, "RPBE": 2.38}, {"member": "Si", "r²SCAN": 2.39, "PBEsol": 2.52, "RPBE": 2.17}, {"member": "P", "r²SCAN": 1.71, "PBEsol": 1.94, "RPBE": 1.58}, {"member": "S", "r²SCAN": 2.25, "PBEsol": 2.26, "RPBE": 2.07}, {"member": "Cl", "r²SCAN": 2.29, "PBEsol": 2.47, "RPBE": 2.08}, {"member": "Ti", "r²SCAN": 2.74, "PBEsol": 2.88, "RPBE": 2.52}, {"member": "Mn", "r²SCAN": 2.65, "PBEsol": 2.74, "RPBE": 2.38}, {"member": "Co", "r²SCAN": 2.53, "PBEsol": 2.67, "RPBE": 2.27}, {"member": "Cu", "r²SCAN": 2.62, "PBEsol": 2.64, "RPBE": 2.41}, {"member": "Zn", "r²SCAN": 2.53, "PBEsol": 2.6, "RPBE": 2.27}, {"member": "Mo", "r²SCAN": 2.96, "PBEsol": 3.01, "RPBE": 2.7}, {"member": "Ru", "r²SCAN": 2.93, "PBEsol": 3.09, "RPBE": 2.7}, {"member": "Sn", "r²SCAN": 2.46, "PBEsol": 2.5, "RPBE": 2.23}, {"member": "Ta", "r²SCAN": 3.01, "PBEsol": 3.05, "RPBE": 2.74}, {"member": "W", "r²SCAN": 2.96, "PBEsol": 3.08, "RPBE": 2.73}, {"member": "Ir's own atoms", "r²SCAN": 2.1, "PBEsol": 2.22, "RPBE": 1.93}, {"member": "Th", "note": "For Th in place of Ir, with one Ir vacancy, at the boundary: in this narrow cell it can travel through its periodic image, by a closed row of displaced atoms or by leaving a part of itself behind, which is no lone defect's route. Such forms, and the hops whose proposed paths do so, were set aside. ", "r²SCAN": 2.78, "PBEsol": 2.78, "RPBE": 2.51}], "agreement": {"margin": 0.05, "PBEsol against r²SCAN": {"on_each_member's_sign": {"agree": 24, "disagree": 0}, "on_each_pair's_order": {"agree": 250, "disagree": 3, "too_close_to_tell": 23}, "mean_difference": 0.0604, "mean_absolute_difference_as_percent_of_the_mean_size": 4.7, "mean_absolute_difference_in_changes_between_members_as_percent_of_their_mean_size": 13.8}, "RPBE against r²SCAN": {"on_each_member's_sign": {"agree": 24, "disagree": 0}, "on_each_pair's_order": {"agree": 259, "disagree": 0, "too_close_to_tell": 17}, "mean_difference": -0.187, "mean_absolute_difference_as_percent_of_the_mean_size": 8.6, "mean_absolute_difference_in_changes_between_members_as_percent_of_their_mean_size": 10.6}}}, {"quantity": "segregation energy of the lowest state, in eV (negative where it's bound)", "methods_and_checks": [{"for": ["H", "B", "C", "N", "O", "F", "Mg", "Al", "Si", "P", "S", "Cl", "Ti", "Cu", "Zn", "Mo", "Ru", "Sn", "Ta", "W", "Th"], "about": "r²SCAN forms and saddles in the DFT code, from a learned potential's search, with the other methods as single points on those structures, scaled to their own lattices. They're at 0 K, with one defect in a small periodic cell. Each activation energy counts from the lowest state in its own cell, so a boundary that binds the mover can have a higher one than the crystal and still carry more. H, B, C, N and O were made to travel only as interstitials. This sort missed its lab check, of activation energies in metals. Differences between guests in one metal were off by 0.41 eV, or 148% of their measured size. Differences between metals' self-diffusion were off by 0.50 eV, or 54% of their measured size. Most guests' measurements are of the triple product, which includes segregation, and were compared with the route's top over the guest in the perfect crystal. The median of three of our higher-energy boundaries stood for a polycrystal. Each was taken in its easiest direction, though a real polycrystal needs the harder ones too."}, {"for": ["Mn", "Co"], "about": "r²SCAN forms and saddles in the DFT code, from a learned potential's search, with the other methods as single points on those structures, scaled to their own lattices. They're at 0 K, with one defect in a small periodic cell. Each activation energy counts from the lowest state in its own cell, so a boundary that binds the mover can have a higher one than the crystal and still carry more. H, B, C, N and O were made to travel only as interstitials. This sort missed its lab check, of activation energies in metals. Differences between guests in one metal were off by 0.41 eV, or 148% of their measured size. Differences between metals' self-diffusion were off by 0.50 eV, or 54% of their measured size. Most guests' measurements are of the triple product, which includes segregation, and were compared with the route's top over the guest in the perfect crystal. The median of three of our higher-energy boundaries stood for a polycrystal. Each was taken in its easiest direction, though a real polycrystal needs the harder ones too."}], "members": [{"member": "H", "r²SCAN": -0.75, "PBEsol": -0.71, "RPBE": -0.68}, {"member": "B", "r²SCAN": -1.63, "PBEsol": -1.86, "RPBE": -1.48}, {"member": "C", "r²SCAN": -1.44, "PBEsol": -1.38, "RPBE": -1.28}, {"member": "N", "r²SCAN": -1.08, "PBEsol": -1.26, "RPBE": -1.0}, {"member": "O", "r²SCAN": -1.12, "PBEsol": -1.32, "RPBE": -1.14}, {"member": "F", "r²SCAN": -1.66, "PBEsol": -1.64, "RPBE": -1.54}, {"member": "Mg", "r²SCAN": -0.17, "PBEsol": -0.19, "RPBE": -0.19}, {"member": "Al", "r²SCAN": -0.08, "PBEsol": -0.18, "RPBE": -0.12}, {"member": "Si", "r²SCAN": -0.91, "PBEsol": -0.96, "RPBE": -0.89}, {"member": "P", "r²SCAN": -2.0, "PBEsol": -1.94, "RPBE": -1.82}, {"member": "S", "r²SCAN": -2.03, "PBEsol": -2.03, "RPBE": -1.82}, {"member": "Cl", "r²SCAN": -2.06, "PBEsol": -2.2, "RPBE": -1.97}, {"member": "Ti", "r²SCAN": -0.03, "PBEsol": -0.04, "RPBE": -0.04}, {"member": "Mn", "r²SCAN": -0.06, "PBEsol": -0.03, "RPBE": -0.03}, {"member": "Co", "r²SCAN": -0.06, "PBEsol": -0.2, "RPBE": -0.08}, {"member": "Cu", "r²SCAN": -0.16, "PBEsol": -0.16, "RPBE": -0.15}, {"member": "Zn", "r²SCAN": -0.13, "PBEsol": -0.2, "RPBE": -0.17}, {"member": "Mo", "r²SCAN": -0.01, "PBEsol": -0.01, "RPBE": -0.01}, {"member": "Ru", "note": "For Ru in place of Ir, with one Ir vacancy, in the perfect crystal: the final single point at its highest point in any direction is magnetic, which lowers it by 0.11 eV in r²SCAN, and it wasn't relaxed in that state.", "r²SCAN": -0.03, "PBEsol": -0.03, "RPBE": -0.02}, {"member": "Sn", "r²SCAN": -0.78, "PBEsol": -0.87, "RPBE": -0.8}, {"member": "Ta", "r²SCAN": -0.16, "PBEsol": -0.19, "RPBE": -0.16}, {"member": "W", "r²SCAN": -0.01, "PBEsol": -0.01, "RPBE": -0.01}, {"member": "Th", "note": "For Th in place of Ir, with one Ir vacancy, at the boundary: in this narrow cell it can travel through its periodic image, by a closed row of displaced atoms or by leaving a part of itself behind, which is no lone defect's route. Such forms, and the hops whose proposed paths do so, were set aside. ", "r²SCAN": -3.03, "PBEsol": -2.8, "RPBE": -2.7}], "agreement": {"margin": 0.05, "PBEsol against r²SCAN": {"on_each_member's_sign": {"agree": 18, "disagree": 0, "too_close_to_tell": 5}, "on_each_pair's_order": {"agree": 215, "disagree": 0, "too_close_to_tell": 38}, "mean_difference": -0.0357, "mean_absolute_difference_as_percent_of_the_mean_size": 8.8, "mean_absolute_difference_in_changes_between_members_as_percent_of_their_mean_size": 11.4}, "RPBE against r²SCAN": {"on_each_member's_sign": {"agree": 18, "disagree": 0, "too_close_to_tell": 5}, "on_each_pair's_order": {"agree": 220, "disagree": 0, "too_close_to_tell": 33}, "mean_difference": 0.0561, "mean_absolute_difference_as_percent_of_the_mean_size": 8.4, "mean_absolute_difference_in_changes_between_members_as_percent_of_their_mean_size": 10.5}}}, {"quantity": "activation energy in the easiest direction less the perfect crystal's, in eV", "methods_and_checks": [{"for": ["H", "B", "C", "N", "O", "F", "Mg", "Al", "Si", "P", "S", "Cl", "Ti", "Cu", "Zn", "Mo", "Ru", "Sn", "Ta", "W", "Ir's own atoms", "Th"], "about": "r²SCAN forms and saddles in the DFT code, from a learned potential's search, with the other methods as single points on those structures, scaled to their own lattices. They're at 0 K, with one defect in a small periodic cell. Each activation energy counts from the lowest state in its own cell, so a boundary that binds the mover can have a higher one than the crystal and still carry more. H, B, C, N and O were made to travel only as interstitials. This sort missed its lab check, of activation energies in metals. Differences between guests in one metal were off by 0.41 eV, or 148% of their measured size. Differences between metals' self-diffusion were off by 0.50 eV, or 54% of their measured size. Most guests' measurements are of the triple product, which includes segregation, and were compared with the route's top over the guest in the perfect crystal. The median of three of our higher-energy boundaries stood for a polycrystal. Each was taken in its easiest direction, though a real polycrystal needs the harder ones too."}, {"for": ["Mn", "Co"], "about": "r²SCAN forms and saddles in the DFT code, from a learned potential's search, with the other methods as single points on those structures, scaled to their own lattices. They're at 0 K, with one defect in a small periodic cell. Each activation energy counts from the lowest state in its own cell, so a boundary that binds the mover can have a higher one than the crystal and still carry more. H, B, C, N and O were made to travel only as interstitials. This sort missed its lab check, of activation energies in metals. Differences between guests in one metal were off by 0.41 eV, or 148% of their measured size. Differences between metals' self-diffusion were off by 0.50 eV, or 54% of their measured size. Most guests' measurements are of the triple product, which includes segregation, and were compared with the route's top over the guest in the perfect crystal. The median of three of our higher-energy boundaries stood for a polycrystal. Each was taken in its easiest direction, though a real polycrystal needs the harder ones too."}], "members": [{"member": "H", "r²SCAN": -0.09, "PBEsol": -0.18, "RPBE": -0.1}, {"member": "B", "r²SCAN": -1.48, "PBEsol": -1.36, "RPBE": -1.39}, {"member": "C", "r²SCAN": -0.86, "PBEsol": -1.06, "RPBE": -0.84}, {"member": "N", "r²SCAN": -1.21, "PBEsol": -1.21, "RPBE": -1.1}, {"member": "O", "r²SCAN": -1.66, "PBEsol": -1.66, "RPBE": -1.49}, {"member": "F", "r²SCAN": -1.07, "PBEsol": -1.51, "RPBE": -1.01}, {"member": "Mg", "r²SCAN": -1.52, "PBEsol": -1.8, "RPBE": -1.49}, {"member": "Al", "r²SCAN": -1.49, "PBEsol": -1.75, "RPBE": -1.47}, {"member": "Si", "r²SCAN": -0.83, "PBEsol": -1.09, "RPBE": -0.81}, {"member": "P", "r²SCAN": -0.41, "PBEsol": -0.65, "RPBE": -0.47}, {"member": "S", "r²SCAN": -0.46, "PBEsol": -0.76, "RPBE": -0.55}, {"member": "Cl", "r²SCAN": -0.9, "PBEsol": -1.0, "RPBE": -0.89}, {"member": "Ti", "r²SCAN": -1.7, "PBEsol": -1.91, "RPBE": -1.64}, {"member": "Mn", "r²SCAN": -1.63, "PBEsol": -1.8, "RPBE": -1.6}, {"member": "Co", "r²SCAN": -1.54, "PBEsol": -1.69, "RPBE": -1.54}, {"member": "Cu", "r²SCAN": -1.39, "PBEsol": -1.72, "RPBE": -1.4}, {"member": "Zn", "r²SCAN": -1.58, "PBEsol": -1.83, "RPBE": -1.61}, {"member": "Mo", "r²SCAN": -1.67, "PBEsol": -1.95, "RPBE": -1.67}, {"member": "Ru", "note": "For Ru in place of Ir, with one Ir vacancy, in the perfect crystal: the final single point at its highest point in any direction is magnetic, which lowers it by 0.11 eV in r²SCAN, and it wasn't relaxed in that state.", "r²SCAN": -1.49, "PBEsol": -1.81, "RPBE": -1.56}, {"member": "Sn", "r²SCAN": -1.42, "PBEsol": -1.71, "RPBE": -1.39}, {"member": "Ta", "r²SCAN": -1.37, "PBEsol": -1.69, "RPBE": -1.37}, {"member": "W", "r²SCAN": -1.91, "PBEsol": -2.08, "RPBE": -1.85}, {"member": "Ir's own atoms", "r²SCAN": -2.22, "PBEsol": -2.48, "RPBE": -2.14}, {"member": "Th", "note": "For Th in place of Ir, with one Ir vacancy, at the boundary: in this narrow cell it can travel through its periodic image, by a closed row of displaced atoms or by leaving a part of itself behind, which is no lone defect's route. Such forms, and the hops whose proposed paths do so, were set aside. ", "r²SCAN": -0.22, "PBEsol": -0.6, "RPBE": -0.35}], "agreement": {"margin": 0.05, "PBEsol against r²SCAN": {"on_each_member's_sign": {"agree": 24, "disagree": 0}, "on_each_pair's_order": {"agree": 229, "disagree": 11, "too_close_to_tell": 36}, "mean_difference": -0.216, "mean_absolute_difference_as_percent_of_the_mean_size": 18.0, "mean_absolute_difference_in_changes_between_members_as_percent_of_their_mean_size": 23.7}, "RPBE against r²SCAN": {"on_each_member's_sign": {"agree": 24, "disagree": 0}, "on_each_pair's_order": {"agree": 242, "disagree": 2, "too_close_to_tell": 32}, "mean_difference": 0.0162, "mean_absolute_difference_as_percent_of_the_mean_size": 4.0, "mean_absolute_difference_in_changes_between_members_as_percent_of_their_mean_size": 12.1}}}, {"quantity": "activation energy of that mover's dilute flux in the easiest direction less the perfect crystal's, in eV (with the segregation energy counted)", "methods_and_checks": [{"for": ["H", "B", "C", "N", "O", "F", "Mg", "Al", "Si", "P", "S", "Cl", "Ti", "Cu", "Zn", "Mo", "Ru", "Sn", "Ta", "W", "Th"], "about": "r²SCAN forms and saddles in the DFT code, from a learned potential's search, with the other methods as single points on those structures, scaled to their own lattices. They're at 0 K, with one defect in a small periodic cell. Each activation energy counts from the lowest state in its own cell, so a boundary that binds the mover can have a higher one than the crystal and still carry more. H, B, C, N and O were made to travel only as interstitials. This sort missed its lab check, of activation energies in metals. Differences between guests in one metal were off by 0.41 eV, or 148% of their measured size. Differences between metals' self-diffusion were off by 0.50 eV, or 54% of their measured size. Most guests' measurements are of the triple product, which includes segregation, and were compared with the route's top over the guest in the perfect crystal. The median of three of our higher-energy boundaries stood for a polycrystal. Each was taken in its easiest direction, though a real polycrystal needs the harder ones too."}, {"for": ["Mn", "Co"], "about": "r²SCAN forms and saddles in the DFT code, from a learned potential's search, with the other methods as single points on those structures, scaled to their own lattices. They're at 0 K, with one defect in a small periodic cell. Each activation energy counts from the lowest state in its own cell, so a boundary that binds the mover can have a higher one than the crystal and still carry more. H, B, C, N and O were made to travel only as interstitials. This sort missed its lab check, of activation energies in metals. Differences between guests in one metal were off by 0.41 eV, or 148% of their measured size. Differences between metals' self-diffusion were off by 0.50 eV, or 54% of their measured size. Most guests' measurements are of the triple product, which includes segregation, and were compared with the route's top over the guest in the perfect crystal. The median of three of our higher-energy boundaries stood for a polycrystal. Each was taken in its easiest direction, though a real polycrystal needs the harder ones too."}], "members": [{"member": "H", "r²SCAN": -0.84, "PBEsol": -0.89, "RPBE": -0.78}, {"member": "B", "r²SCAN": -3.12, "PBEsol": -3.22, "RPBE": -2.88}, {"member": "C", "r²SCAN": -2.3, "PBEsol": -2.44, "RPBE": -2.11}, {"member": "N", "r²SCAN": -2.29, "PBEsol": -2.47, "RPBE": -2.1}, {"member": "O", "r²SCAN": -2.78, "PBEsol": -2.98, "RPBE": -2.63}, {"member": "F", "r²SCAN": -2.72, "PBEsol": -3.15, "RPBE": -2.54}, {"member": "Mg", "r²SCAN": -1.69, "PBEsol": -1.99, "RPBE": -1.69}, {"member": "Al", "r²SCAN": -1.57, "PBEsol": -1.94, "RPBE": -1.6}, {"member": "Si", "r²SCAN": -1.74, "PBEsol": -2.04, "RPBE": -1.71}, {"member": "P", "r²SCAN": -2.41, "PBEsol": -2.59, "RPBE": -2.29}, {"member": "S", "r²SCAN": -2.5, "PBEsol": -2.79, "RPBE": -2.37}, {"member": "Cl", "r²SCAN": -2.96, "PBEsol": -3.2, "RPBE": -2.87}, {"member": "Ti", "r²SCAN": -1.72, "PBEsol": -1.95, "RPBE": -1.68}, {"member": "Mn", "r²SCAN": -1.68, "PBEsol": -1.83, "RPBE": -1.63}, {"member": "Co", "r²SCAN": -1.59, "PBEsol": -1.89, "RPBE": -1.62}, {"member": "Cu", "r²SCAN": -1.56, "PBEsol": -1.88, "RPBE": -1.55}, {"member": "Zn", "r²SCAN": -1.71, "PBEsol": -2.03, "RPBE": -1.77}, {"member": "Mo", "r²SCAN": -1.68, "PBEsol": -1.96, "RPBE": -1.68}, {"member": "Ru", "note": "For Ru in place of Ir, with one Ir vacancy, in the perfect crystal: the final single point at its highest point in any direction is magnetic, which lowers it by 0.11 eV in r²SCAN, and it wasn't relaxed in that state.", "r²SCAN": -1.51, "PBEsol": -1.84, "RPBE": -1.58}, {"member": "Sn", "r²SCAN": -2.21, "PBEsol": -2.58, "RPBE": -2.19}, {"member": "Ta", "r²SCAN": -1.53, "PBEsol": -1.88, "RPBE": -1.53}, {"member": "W", "r²SCAN": -1.91, "PBEsol": -2.09, "RPBE": -1.86}, {"member": "Th", "note": "For Th in place of Ir, with one Ir vacancy, at the boundary: in this narrow cell it can travel through its periodic image, by a closed row of displaced atoms or by leaving a part of itself behind, which is no lone defect's route. Such forms, and the hops whose proposed paths do so, were set aside. ", "r²SCAN": -3.24, "PBEsol": -3.4, "RPBE": -3.05}], "agreement": {"margin": 0.05, "PBEsol against r²SCAN": {"on_each_member's_sign": {"agree": 23, "disagree": 0}, "on_each_pair's_order": {"agree": 215, "disagree": 5, "too_close_to_tell": 33}, "mean_difference": -0.251, "mean_absolute_difference_as_percent_of_the_mean_size": 12.2, "mean_absolute_difference_in_changes_between_members_as_percent_of_their_mean_size": 16.2}, "RPBE against r²SCAN": {"on_each_member's_sign": {"agree": 23, "disagree": 0}, "on_each_pair's_order": {"agree": 223, "disagree": 2, "too_close_to_tell": 28}, "mean_difference": 0.0674, "mean_absolute_difference_as_percent_of_the_mean_size": 4.1, "mean_absolute_difference_in_changes_between_members_as_percent_of_their_mean_size": 15.0}}}]}